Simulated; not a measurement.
{"reaction": "SiH3N(CH3)2 + CH3CH2OH → SiH3OCH2CH3 + HN(CH3)2", "what": "Protolysis in the gas: the CH3CH2O of CH3CH2OH takes the place of N(CH3)2 on Si, and that leaves with its H.", "about": "One reaction of two uncharged molecules in the gas. The first is a precursor for atomic layer or chemical vapour deposition, a fragment of one or the product of its earlier exchanges, and the other a co-reactant, etchant, by-product or radical that it may meet. Such reactions run where doses overlap, and are only analogues of those on a surface. The reaction was listed by rule, so the same pair may react faster in another way, and its molecules may never have been made. Each is taken as a monomer, though some, such as BH3 and many of Al's, dimerise. Formulas show which atoms are joined, and no multiple bonds.", "method": {"program": "PySCF 2.15.1, in Gaussian basis sets with density fitting. Elements beyond Kr have scalar-relativistic core potentials, and lighter ones no relativity.", "search": "The learned potential OrbMol-v2 searched each molecule's shapes, conformers and spins. It sought the path from random guesses with the bonds half made, and by drawing the free molecules together, and followed each saddle down on both sides. Isomers of one complex are taken to interconvert freely.", "structures": "The lowest few forms of each molecule and the lowest path's saddles were relaxed in ωB97X-D3(BJ), in def2-TZVP with def2-SVP on C and H. So were that path's intermediates, and the reactants' complex and the deepest one where the potential binds them by over 34 kJ/mol, in one whole spin. That functional also gave the harmonic vibrations (by finite differences), the dipoles, the Mayer bond orders and the Hirshfeld charges, whose free atoms are spherical, spin-restricted Hartree–Fock ones.", "energies": "Single points on those structures in def2-TZVPD, with no counterpoise correction. ωB97M-V is the main method, and each molecule has the spin that is lowest in it. Open shells are unrestricted, and so is a singlet saddle, pair's complex or molecule with a partly filled d shell, where ωB97X-D3(BJ) finds that lower. Those states were tested for stability only in that functional, from which the others start. The d⁰ molecules of Cr, Ru and Os were tested too, unless a doubt says otherwise, but are taken as open shells only where all four functionals prefer that by 8 kJ/mol or more, since exact exchange favours it. Other singlet molecules are restricted and untested. r²SCAN has no exact exchange, and usually puts barriers too low. Spin–orbit coupling is left out, but for the levels of free O, OH and halogen atoms, which are from separate first-order PBE0 runs in our DFT code.", "CCSD(T)": "On restricted Hartree–Fock orbitals with a frozen core, in def2-TZVPP, plus MP2's change on going to def2-QZVPP. It isn't extrapolated to a complete basis. Transition metals' outer s and p shells, and the d shells of Ga to Br and In to I, are correlated in these valence bases with no counterpoise correction, which overbinds their saddles and complexes (by up to 26 kJ/mol, or 39%, in a few tests in MP2).", "thermal_terms": "Ideal gases at 1 bar, of rigid rotors with unscaled harmonic vibrations, each in one conformer. The entropy of modes under about 100 cm⁻¹ is damped by Grimme's formula. All the methods share these terms.", "rates": "Transition-state theory from the free reactants over each saddle, with Eckart's tunnelling. That is in series with their meeting, as hard spheres 5 Å across, and with the products' parting, by detailed balance with such a meeting (or for a single product, with its falling apart at kT/h). They're forward rates, in the limit of high pressure, with any complex in a steady state. An error of 10 kJ/mol changes one eightfold at 300 °C. The shared entropies' error can be tenfold too, and isn't in the spread."}, "known_errors": ["Against measurements on small molecules, ωB97M-V missed three of our five marks. Its reaction enthalpies are off by 7 kJ/mol on average (8%) in 27 cases with no transition metal, which passed, and by 20 (24%) in 14 with one, which missed. Its 16 rates of abstraction are off threefold on average, which passed. Its 12 other rates are off twentyfold, and their changes between like cases by 106%, which missed. The worst are its only two of transition metals: Ti(NMe2)4 with NH3 is ten million times too slow, for no known reason, and Fe(CO)4 with H2, which changes spin, 20,000 times too fast. Its 20 activation energies are off by 7 kJ/mol (42%), which missed. In that order CCSD(T), which lacks that Ti case, is off by 6%, 16%, elevenfold, eightfold and 21%. Four more cases have no calculated rate. Nearly all the rates are of silanes and germanes, and none is of Mo, W, Ru, Rh or Ir, nor of an exchange between centres, a silylation, an addition to an oxo or a transfer of O.", "In 47 random cases with a rate, most of them small, a separate search from other random starts gave one over ten times higher in 1 (2%), by 300,000 times, and over ten times lower in 2.", "DFT refines only the potential's lowest saddle for a stage, unless that fails. "], "molecules": {"SiH3N(CH3)2": {"spin": "singlet", "reacting_bonds": ["Si–N 1.72 Å, order 1.11"], "charges_e": ["Si +0.34"], "dipole_D": 1.06, "symmetry_number": 1}, "CH3CH2OH": {"spin": "singlet", "reacting_bonds": ["H–O 0.96 Å, order 0.98"], "dipole_D": 1.66, "symmetry_number": 1}, "SiH3OCH2CH3": {"spin": "singlet", "reacting_bonds": ["Si–O 1.64 Å, order 1.13"], "charges_e": ["Si +0.38"], "dipole_D": 1.22, "symmetry_number": 1}, "HN(CH3)2": {"spin": "singlet", "reacting_bonds": ["H–N 1.01 Å, order 0.98"], "dipole_D": 1.07, "symmetry_number": 1}}, "reaction_enthalpy_at_298_K_kJ_mol": {"ωB97M-V": -41.7, "PW6B95-D3(BJ)": -42.0, "PBE0-D3(BJ)": -38.2, "r²SCAN-D4": -43.4, "CCSD(T)": -42.2, "range": "5.2 kJ/mol, 13% of their mean size", "signs": "agree"}, "of_which_zero_point_kJ_mol": 2.5, "reaction_entropy_at_298_K_J_mol_K": -1.7, "ωB97M-V_reaction_free_energy_at_1_bar_kJ_mol": {"100 °C": -40.8, "200 °C": -40.1, "300 °C": -39.2, "400 °C": -38.3}, "paths": [{"whole_spin": "singlet", "tries": 176, "path": "The lowest found. A lower one may exist.", "stages": [{"saddle_between": "the reactants' complex and the products' complex, by descents on the potential, whose saddle is like this one", "imaginary_mode_cm-1": "1146i", "enthalpy_over_the_free_reactants_at_298_K_kJ_mol": {"ωB97M-V": 51.2, "PW6B95-D3(BJ)": 54.9, "PBE0-D3(BJ)": 43.8, "r²SCAN-D4": 39.1, "CCSD(T)": 54.0, "range": "15.8 kJ/mol, 33% of their mean size", "signs": "agree"}, "of_which_zero_point_kJ_mol": -1.7, "entropy_at_298_K_J_mol_K": -181.3, "parting": ["Si–N 1.86 Å, order 0.79", "H–O 1.24 Å, order 0.45"], "forming": ["Si–O 2.07 Å, order 0.48", "H–N 1.25 Å, order 0.50"], "charge_on_the_first_reactants_atoms_e": 0.07, "structure_Å": "C 0.00 0.00 0.00; H -0.23 0.99 -0.42; H -0.08 0.06 1.10; H 1.04 -0.26 -0.26; N -0.93 -1.01 -0.50; C -0.81 -1.22 -1.95; H 0.23 -1.47 -2.21; H -1.46 -2.05 -2.26; H -1.11 -0.31 -2.50; Si -2.68 -0.73 0.06; H -2.86 -0.34 1.48; H -3.73 -1.48 -0.66; H -2.81 0.63 -0.60; C -3.37 -3.43 2.61; H -3.36 -3.69 3.68; H -3.61 -4.34 2.03; H -4.17 -2.70 2.44; C -2.03 -2.87 2.16; H -1.80 -1.96 2.76; H -1.22 -3.60 2.37; O -2.04 -2.57 0.79; H -1.09 -2.03 0.20"}]}], "rates": {"°C": [100, 200, 300, 400], "log10_rate_constant_cm3_per_molecule_and_s": {"ωB97M-V": [-22.7, -21.2, -20.2, -19.5], "PW6B95-D3(BJ)": [-23.2, -21.6, -20.6, -19.8], "PBE0-D3(BJ)": [-21.7, -20.4, -19.5, -18.9], "r²SCAN-D4": [-21.0, -19.9, -19.1, -18.5], "CCSD(T)": [-23.1, -21.5, -20.5, -19.7], "range": [2.2, 1.7, 1.5, 1.3]}, "ωB97M-V_log10_chance_per_collision": [-13.3, -11.9, -10.9, -10.2], "ωB97M-V_limited_at_300_°C_by": "a saddle", "ωB97M-V_tunnelling_factor_at_the_highest_saddle": [2.5, 1.7, 1.5, 1.3]}, "run_times": ["search over shapes, conformers and spins, with the learned potential OrbMol-v2, 4 runs (9 to 13 atoms): 20 to 25 s each on 4 vCPUs (AMD EPYC, Intel Xeon).", "ωB97X-D3(BJ) relaxations and vibrations, and single points in four functionals, in PySCF, 4 runs (9 to 13 atoms): 95 to 478 s each on 4 vCPUs (AMD EPYC, Intel Xeon).", "search for a reaction's path, with the learned potential OrbMol-v2, 2 runs (22 atoms): 442 to 754 s each on 16 vCPUs (AMD EPYC, Intel Xeon).", "ωB97X-D3(BJ) saddle search and vibrations, and single points in four functionals, in PySCF (22 atoms): 1,110 s on 8 vCPUs (Intel Xeon).", "CCSD(T) in a triple-zeta basis, and MP2 in that and a quadruple-zeta one, in PySCF (22 atoms): 3,343 s on 32 vCPUs (Intel Xeon).", "CCSD(T) in a triple-zeta basis, and MP2 in that and a quadruple-zeta one, in PySCF, 2 runs (12 to 13 atoms): 235 to 349 s each on 8 vCPUs (AMD EPYC).", "CCSD(T) in a triple-zeta basis, and MP2 in that and a quadruple-zeta one, in PySCF, 2 runs (9 to 10 atoms): 73 to 91 s each on 4 vCPUs (AMD EPYC, Intel Xeon)."]}